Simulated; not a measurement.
{"material": "Pm-3n Nb₃Ge(111) on P-3m1 ZrS₂(0001)", "family": "metals on semiconductors and insulators", "design": {"substrate": "ZrS2", "film": "Nb3Ge", "fit": 1}, "method": "One abrupt interface between two stoichiometric slabs in vacuum, at 0 K, with the film strained to the substrate. Each crystal was relaxed beforehand in r²SCAN+rVV10 in VASP. The learned potential PET-MAD ranked its faces and endings, and with D3 chose the arrangement, and but for a ferromagnet set the film's thinning and inner displacements and each slab's far face, which DFT holds as they are. r²SCAN+rVV10 in our DFT code (PAW, 480 eV, dipole correction) relaxed up to 6 Å on each side of the interface, and the same atoms of each slab alone, for up to three pairs of endings. The values are those of the pair with the highest work of separation less what its two cuts cost in the potential. Band edges are those of the unstrained bulk crystals in HSE06, plus any spin–orbit shift from r²SCAN in VASP, lined up by the atoms' potentials in each slab's middle, and followed to the interface along any field there.", "check_against_measurements": {"summary": "The barriers were compared with published measurements on 249 pairs, whatever face was measured and with a pair's two barriers related by its measured gap, and were 0.45 eV off for electrons and 0.53 for holes (root mean square), with the largest misses on wide gaps. Their differences between two substrates under one metal beat predicting none, though for electrons only narrowly without the gaps of over 5 eV, but those between two metals on one substrate didn't: they were 0.44 eV off against 0.38, though 70% of those measured at 0.2 eV or more had the right sign. The works were compared with those of 62 pairs, mostly from liquid drops on ceramics or glass and then raised by 28% (the median by which the solid metals' calculated surface energies exceed their liquids' measured surface tensions), and were 0.76 J/m² too high on average, most of all on nitrides, SiC and diamond, and their differences were worse than predicting none (1.04 against 0.54 J/m²). The dipole is unchecked. Where two metals' barriers were calculated to differ by 0.65 eV or more, the measured difference was typically a third of that, so a ranking of metals is the calculation's, and may not hold in real contacts. The 25 electron barriers that were calculated at 0.6 eV or less, with 1.5 eV or more for holes, were 0.5 eV too low on average. About a fifth of the library was added after this comparison: most of its magnets, ordered alloys and semimetals, every crystal of over 24 atoms, and those with Pr, Nd or a noble gas. Eleven electron barriers with those metals, seven of them Cr's, were then 0.77 eV off, or 0.43 without Cr on BN, which was 2.2 eV too low. Three more were stopped unfinished.", "properties": {"electron barrier": {"bar": "missed, with an error in a change of substrate of 0.63 eV, against a bar of 0.40 and 1.31 for predicting no change", "least_change_taken_as_resolved": "0.65 eV"}, "hole barrier": {"bar": "missed, with an error in a change of substrate of 0.80 eV, against a bar of 0.40 and 1.71 for predicting no change", "least_change_taken_as_resolved": "0.8 eV"}}, "failed": {"a barrier's change between two metals on one substrate": "an error of 0.44 eV, against a bar of 0.40 and 0.38 for predicting no change", "work of separation": "an error in a change of 1.04 J/m², against a bar of 0.45 and 0.54 for predicting no change"}}, "known_limit": "Against measurements of liquid metals on crystals with a gap, this method's works of separation did worse than predicting no change. They are those of ideal, clean faces, and can be many times the measured ones, above all on diamond, SiC and nitrides. Where a line on other endings gives only their values, their warnings weren't printed. Such an ending may have a field, charge in its bands, next to no gap or rearranged atoms, as about half of those in a test of junctions did.", "warnings": ["Nothing tests whether the two crystals would react, or whether this interface could be grown. Other faces, endings or oxygen contents can give very different values."], "caution": "Some of these results are doubtful; see the notes after them.", "substrate": {"formula": "ZrS2", "space_group": "P-3m1", "lattice_lengths_A": [3.678, 3.678, 5.856], "face": "(0001)", "cells_in_the_ending": 1, "outer_planes_before_relaxing": "S, Zr at 1.4 Å, S at 2.9 Å", "hse06_gap_eV": 1.67, "spin_orbit_coupling_included": true, "bare_ionisation_energy_eV": 6.84, "bare_electron_affinity_eV": 5.17}, "film": {"formula": "Nb3Ge", "space_group": "Pm-3n", "lattice_lengths_A": [5.134, 5.134, 5.134], "face": "(111)", "cells_in_the_ending": 1, "outer_planes_before_relaxing": "Nb₃, Ge at 0.7 Å, Nb₃ at 1.5 Å, Ge at 2.2 Å", "bare_work_function_eV": 3.69}, "fit": "1 cell of Nb₃Ge(111) on 4 of ZrS₂(0001), with [1-10] along [11-20], in 46.9 Å² and 80 atoms; the film is strained by +1.3% and +1.3% in the plane and −1.0% along its normal", "values": {"electron_barrier_eV": 0.24, "hole_barrier_eV": 1.43, "work_of_separation_J_per_m2": 2.13, "shortest_distance_across_A": 2.4, "interface_dipole_eV": -1.72}, "standard_errors": {"electron_barrier_eV": 0.2, "hole_barrier_eV": 0.2}, "definitions": {"electron_barrier_eV": "The substrate's conduction edge less the Fermi level.", "hole_barrier_eV": "The Fermi level less the substrate's valence edge.", "work_of_separation_J_per_m2": "The energy to part the interface into two relaxed slabs, with the film still strained.", "shortest_distance_across_A": "The shortest distance between an atom of the substrate and one of the film.", "interface_dipole_eV": "How far joining raises the film's levels against the substrate's, from where a common vacuum level puts them.", "standard_errors": "Rough allowances for tied endings, a field in a slab or charge in r²SCAN's bands. They aren't statistical, and leave out the method's own error."}, "search": ["the learned potential PET-MAD, with D3's dispersion, relaxed 32 placings of 2 pairs of endings, and has a work of separation of 2.50 J/m² for this one", "ZrS₂ ends, before relaxing and in one cell of its face, in S, Zr at 1.4 Å, S at 2.9 Å", "Nb₃Ge ends, before relaxing and in one cell of its face, in Nb₃, Ge at 0.7 Å, Nb₃ at 1.5 Å, Ge at 2.2 Å"], "other_endings": ["in the same DFT with Nb₃Ge ending in Ge, Nb₃ at 0.7 Å, Ge at 1.5 Å, Nb₃ at 2.2 Å, which ranks 0.60 J/m² behind: electron barrier 0.34 eV, hole barrier 1.33 eV, dipole −1.49 eV and work of separation 1.53 J/m²"], "bonding": "shortest distance across 2.40 Å (Nb–S, the film's atom first); contacts within 1.17 times their covalent radii and 0.7 Å of both atoms' shortest: Nb–S 25.6 per nm² at 2.40–2.79 Å", "structure": {"cell_A": [[7.356, 0.0, 0.0], [-3.678, 6.37, 0.0], [0.0, 0.0, 46.08]], "symbols": "S Zr S S Zr S S Zr S S Zr S S Zr S S Zr S S Zr S S Zr S S Zr S S Zr S S Zr S S Zr S S Zr S S Zr S S Zr S S Zr S Ge Nb Nb Nb Ge Nb Nb Nb Ge Nb Nb Nb Ge Nb Nb Nb Ge Nb Nb Nb Ge Nb Nb Nb Ge Nb Nb Nb Ge Nb Nb Nb", "substrate_atoms": 48, "positions_from_the_learned_potential_A": [[1.84, 1.05, 6.82], [3.67, 6.36, 8.26], [-0.0, 2.12, 9.69], [1.84, 1.06, 12.61], [0.0, 0.0, 14.05], [0.0, 2.12, 15.49], [1.84, 1.06, 18.47], [0.0, 0.0, 19.91], [0.0, 2.12, 21.35], [1.77, 0.99, 24.3], [-0.01, 0.01, 25.89], [-0.18, 2.26, 27.28], [-0.0, 4.24, 6.82], [5.51, 3.17, 8.26], [-1.84, 5.3, 9.69], [0.0, 4.25, 12.61], [-1.84, 3.19, 14.05], [-1.84, 5.31, 15.49], [0.0, 4.25, 18.47], [-1.84, 3.19, 19.91], [-1.84, 5.31, 21.35], [-0.01, 4.26, 24.12], [-1.83, 3.28, 25.58], [-1.65, 5.41, 27.28], [5.52, 1.05, 6.82], [-0.0, 6.36, 8.26], [3.68, 2.12, 9.69], [5.52, 1.06, 12.61], [3.68, 0.0, 14.05], [3.68, 2.12, 15.49], [5.52, 1.06, 18.47], [3.68, 0.0, 19.91], [3.68, 2.12, 21.35], [5.61, 1.06, 24.3], [0.06, 6.32, 25.58], [3.67, 2.13, 27.0], [3.68, 4.24, 6.82], [1.84, 3.17, 8.26], [1.84, 5.3, 9.69], [3.68, 4.25, 12.61], [1.84, 3.19, 14.05], [1.84, 5.31, 15.49], [3.68, 4.25, 18.47], [1.84, 3.19, 19.91], [1.84, 5.31, 21.35], [3.63, 4.35, 24.3], [1.75, 3.16, 25.58], [1.82, 5.1, 27.28], [3.67, 2.13, 39.26], [-1.05, 5.74, 38.65], [-0.78, 2.6, 38.65], [1.81, 4.41, 38.65], [7.35, 0.0, 37.84], [4.55, 0.47, 37.33], [4.67, 3.72, 37.33], [1.79, 2.19, 37.33], [-0.01, 4.25, 36.49], [6.4, 1.63, 35.84], [2.74, 4.73, 35.84], [1.88, 0.01, 35.84], [3.67, 2.12, 35.1], [0.94, 2.64, 34.36], [0.91, 5.87, 34.36], [-1.87, 4.23, 34.36], [3.67, 6.37, 33.64], [2.73, 3.72, 32.89], [2.76, 0.5, 32.89], [5.53, 2.14, 32.89], [-0.01, 4.25, 32.16], [-2.71, 4.72, 31.47], [0.93, 1.67, 31.47], [1.75, 6.34, 31.48], [3.67, 2.12, 30.76], [-0.87, 5.85, 29.88], [-0.97, 2.7, 29.87], [1.81, 4.19, 29.87], [7.34, 0.0, 29.67], [4.86, 0.68, 28.6], [4.33, 3.88, 28.6], [1.82, 1.81, 28.6]], "relaxed_positions_A": [[1.84, 1.05, 6.82], [3.67, 6.36, 8.26], [-0.0, 2.12, 9.69], [1.84, 1.06, 12.61], [0.0, 0.0, 14.05], [0.0, 2.12, 15.49], [1.84, 1.06, 18.47], [0.0, 0.0, 19.91], [0.0, 2.12, 21.35], [1.76, 0.98, 24.35], [-0.0, 0.0, 26.02], [-0.27, 2.24, 27.4], [-0.0, 4.24, 6.82], [5.51, 3.17, 8.26], [-1.84, 5.3, 9.69], [0.0, 4.25, 12.61], [-1.84, 3.19, 14.05], [-1.84, 5.31, 15.49], [0.0, 4.25, 18.47], [-1.84, 3.19, 19.91], [-1.84, 5.31, 21.35], [-0.01, 4.25, 24.21], [-1.86, 3.26, 25.63], [-1.62, 5.48, 27.41], [5.52, 1.05, 6.82], [-0.0, 6.36, 8.26], [3.68, 2.12, 9.69], [5.52, 1.06, 12.61], [3.68, 0.0, 14.05], [3.68, 2.12, 15.49], [5.52, 1.06, 18.47], [3.68, 0.0, 19.91], [3.68, 2.12, 21.35], [5.62, 1.05, 24.35], [0.06, 6.35, 25.63], [3.67, 2.13, 27.01], [3.68, 4.24, 6.82], [1.84, 3.17, 8.26], [1.84, 5.3, 9.69], [3.68, 4.25, 12.61], [1.84, 3.19, 14.05], [1.84, 5.31, 15.49], [3.68, 4.25, 18.47], [1.84, 3.19, 19.91], [1.84, 5.31, 21.35], [3.63, 4.36, 24.35], [1.78, 3.14, 25.63], [1.86, 5.04, 27.4], [3.67, 2.13, 39.29], [-1.05, 5.74, 38.68], [-0.78, 2.6, 38.68], [1.81, 4.41, 38.68], [7.35, 0.0, 37.87], [4.55, 0.47, 37.36], [4.67, 3.72, 37.36], [1.79, 2.2, 37.36], [-0.01, 4.25, 36.52], [6.4, 1.63, 35.87], [2.74, 4.73, 35.87], [1.88, 0.01, 35.87], [3.67, 2.12, 35.13], [0.94, 2.64, 34.39], [0.91, 5.87, 34.39], [-1.87, 4.23, 34.39], [3.67, 6.37, 33.67], [2.74, 3.74, 32.91], [2.74, 0.5, 32.91], [5.54, 2.12, 32.91], [-0.01, 4.25, 32.23], [-2.7, 4.71, 31.48], [0.94, 1.69, 31.48], [1.74, 6.35, 31.48], [3.67, 2.13, 30.73], [-0.88, 5.83, 29.94], [-0.93, 2.7, 29.93], [1.8, 4.22, 29.93], [7.35, 0.0, 29.72], [4.99, 0.8, 28.5], [4.17, 3.93, 28.5], [1.86, 1.65, 28.5]], "largest_force_eV_per_A": 0.031}, "notes_on_the_results": {"warnings": ["The Fermi level has reached r²SCAN's own conduction band, whose carriers hold it back, so the barriers are less sure. The edges are read just behind the relaxed atoms."]}, "run_times": ["structure search with the learned potential PET-MAD and D3 (80 atoms): 157 s on 16 vCPUs (AMD EPYC).", "r²SCAN+rVV10 potentials and edges of a bulk crystal in our DFT code (3 atoms): 11 s on 16 vCPUs (Intel Xeon).", "HSE06 band edges of a bulk crystal in our DFT code (3 atoms): 8 s on 16 vCPUs (AMD EPYC).", "r²SCAN+rVV10 relaxation of a slab in our DFT code, 5 runs (32 to 80 atoms): 28 to 371 s each on 16 vCPUs (AMD EPYC, Intel Xeon).", "r²SCAN+rVV10 single point of a slab in our DFT code, 5 runs (32 to 80 atoms): 50 to 164 s each on 16 vCPUs (AMD EPYC, Intel Xeon)."]}